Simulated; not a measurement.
{"property": "cleavage with guests", "host": "GaN", "host_structure": "wurtzite", "plane": "(1 0 -1 0)", "guest": "O between sites", "coverage": "1.51 per nm², which is 1 in 4 of the plane's own cells", "series": ["The cleavage of wurtzite GaN on (1 0 -1 0), with guests between sites, 1 in 4 cells", "The cleavage of wurtzite GaN on (1 0 -1 0), with O between sites"], "definition": "The guests lie in an ordered sheet at the cut. The work of separation is the energy to part the crystal at a cut, per unit area, and so is the sum of the two new faces' energies. The rigid one moves the two sides apart with no atom relaxed, and the traction is its slope with the opening. The relaxed work's change for each guest is the guest's energy on the new face less that in the crystal, which is the segregation energy in Rice and Wang's theory of embrittlement. A negative one weakens the crystal. The number of guests is fixed, as in a fast fracture, and every cell is neutral. The relaxed work takes them from their lowest form in the crystal to their lowest on a face, and the rigid one parts the crystal as it has relaxed around them. The rigid values are those of one cut. The cut one layer further along, or one that leaves the guests on the other half, can be weaker. Other defects of the same atoms in the crystal, such as a guest on a host atom's site, with that atom pushed out, weren't searched, and may be lower. The z axis is the plane's normal, so a slab's upper face is (1 0 -1 0).", "method": "r²SCAN in VASP 6.6.1 (a patched build), on 64 sites that are 11.0 Å thick, in a cell of 8.22 × 8.22 Å at 78°, with about 12.5 Å of vacuum once they're apart. The learned potential PET-MAD ranked the plane's cuts, of which r²SCAN's lowest was taken, and searched the clean faces for a reconstruction in this cell. It then relaxed the guest from a grid over the faces and from just under them, and from the crystal's empty spheres and bonds near the cut, in 263 relaxations. r²SCAN relaxed the lowest forms, and every value and structure here is DFT's. In the crystal the plane's lattice and the cell's lean were held, and its height relaxed on the coarser mesh, so the traction at no opening isn't quite zero. The guest was given no moment of its own in its relaxations. Proposed forms in which a layer peels off were left out, since in a metastable crystal they begin another phase. So were clean faces on which the search's heat or hard shakes had put an atom on another element's site, or sunk one metal below another, which takes diffusion. The slab's middle, with 16 of its atoms, was held as in the crystal. The rest was relaxed on 8 k-points, and the energy is on 15 k-points, with Gaussian smearing of 0.1 eV and, where its faces differ, a dipole correction. A relaxation had that only if the slab has a gap and its two vacuum levels differ by over 1 eV. The closed cell has the same points in the plane, and its cut was opened by lengthening its third vector, with fewer points along that as it opens. All values are from plane waves to 600 eV and the PAW datasets Ga_h, N_GW_new and O_GW_new. Stresses were corrected for the basis's Pulay stress. Moments, parallel on each face, were tried on the atoms that lose bonds, in the rigid cut and in any low slab with a gap under 0.6 eV. A magnetic state is given if it's over 4 meV lower, so where moments are just setting in, a traction can be too high by a few per cent of the peak. PBEsol and r²SCAN+rVV10 repeated the key energies, and the traction at r²SCAN's peak, as single points on its structures, strained to their own lattices, but for r²SCAN+rVV10, which is on r²SCAN's. HSE06 repeated the relaxed work on the unstrained structures and 4 k-points, with r²SCAN's change to the finer mesh added. The other functionals had the starting moments of r²SCAN's magnetic states, and tried no others. Bader's charges are from critic2. Neighbours are listed out to 2.38 Å, or to 1.22 times the nearest one's distance if that is more, and gaps are those on the k-mesh. There is no spin–orbit coupling, zero-point motion or temperature.", "known_errors": "Values of this sort haven't been checked against measurements. In a few tests, a finer k-mesh, a thicker slab or single points in a second code, our DFT code, moved a guest's change in the relaxed work by about 0.01 eV, or under 1% of its cell's work. A harder search of 9 random cases moved none by over 0.01 eV. Those forms are included, but a face, or a guest on a site, may have a lower one too. The changes in the rigid work and the traction depend far more on the guest's form, and on how it lies to the cut: with N in AlN, two equally low forms give the first as 0.0 and −1.0 eV. ", "change_in_the_relaxed_work_eV_per_guest": {"r2SCAN": -2.14, "PBEsol": -2.09, "r2SCAN+rVV10": -2.12, "HSE06": -2.19}, "agreement_on_that_change": "The methods agree on the sign. They span 0.1 eV, or 5% of their mean size.", "change_in_the_relaxed_work_percent": {"r2SCAN": -14.0, "PBEsol": -14.2, "r2SCAN+rVV10": -12.4, "HSE06": -14.8}, "change_in_the_rigid_work_eV_per_guest": {"r2SCAN": -1.53, "PBEsol": -1.57, "r2SCAN+rVV10": -1.51}, "change_in_the_peak_traction_percent": {"r2SCAN": -6.4, "PBEsol": -6.9, "r2SCAN+rVV10": -5.8}, "agreement_on_the_traction's_change": "The methods agree on the sign. They span 1.1 percentage points, or 17% of their mean size.", "relaxed_work_of_separation_J_per_m2": {"with_guests": {"r2SCAN": 3.19, "PBEsol": 3.04, "r2SCAN+rVV10": 3.61, "HSE06": 3.05}, "clean": {"r2SCAN": 3.71, "PBEsol": 3.55, "r2SCAN+rVV10": 4.13, "HSE06": 3.58}}, "peak_traction_GPa": {"with_guests": {"r2SCAN": 35.0, "PBEsol": 33.6, "r2SCAN+rVV10": 36.3}, "clean": {"r2SCAN": 37.4, "PBEsol": 36.0, "r2SCAN+rVV10": 38.6}}, "cut": {"bonds_broken_in_the_cell": "8 Ga–N of 1.95 Å", "outermost_atoms": "4 Ga + 4 N on both faces", "gap_between_its_atomic_planes_ang": 1.84}, "perfect_crystal_r2SCAN": {"space_group": "P6_3mc (186)", "conventional_cell_to_which_the_indices_refer": {"a_ang": 3.187, "c_ang": 5.192, "gamma": 120.0}, "gap_eV": 2.31, "atoms": [{"element": "Ga", "neighbours_ang": "4 N at 1.950", "bader_charge_e": 1.63}, {"element": "N", "neighbours_ang": "4 Ga at 1.950", "bader_charge_e": -1.63}]}, "guest_in_the_crystal_r2SCAN": {"distance_from_the_cut's_middle_ang": 0.31, "neighbours_ang": "1 N at 1.460, 1 Ga at 1.827, 1 Ga at 1.930", "bader_charge_e": -0.94, "expansion_along_the_normal_ang": 0.1, "gap_eV": 2.1, "starts_on_the_coarser_mesh": [{"start": "one of the search's", "ended": "as the one given"}, {"start": "one of the search's", "energy_eV": 0.0}, {"start": "one of the search's", "energy_eV": 0.06, "distance_from_the_cut's_middle_ang": 0.21, "neighbours_ang": "1 N at 1.480, 1 Ga at 1.808, 1 Ga at 2.099"}, {"start": "a shake of the best", "energy_eV": 0.0}], "structure": {"cell_ang": [[6.375, -5.192, 0.0], [6.375, 5.192, 0.0], [0.0, 0.0, 11.137]], "atoms_ang": ["Ga -0.019 -0.014 0.924", "N -0.012 -1.964 0.922", "Ga 1.598 -2.518 1.874", "N 1.603 -4.486 1.884", "Ga 1.612 -0.023 3.741", "N 1.621 -1.967 3.737", "Ga 3.211 -2.610 4.658", "N 3.211 -4.564 4.647", "Ga 3.211 0.004 6.497", "N 3.211 -1.957 6.500", "Ga 4.806 -2.598 7.424", "N 4.805 -4.554 7.423", "Ga 4.835 0.008 9.251", "N 4.839 -1.928 9.256", "Ga 6.409 -2.594 10.202", "N 6.385 -4.551 10.216", "Ga 3.211 0.062 0.918", "N 3.211 -1.938 0.914", "Ga 4.824 -2.518 1.874", "N 4.819 -4.486 1.884", "Ga 4.809 -0.023 3.741", "N 4.800 -1.967 3.737", "Ga 6.388 -2.603 4.667", "N 6.393 -4.556 4.651", "Ga 6.404 0.000 6.494", "N 6.386 -1.953 6.492", "Ga 7.981 -2.591 7.395", "N 7.985 -4.545 7.409", "Ga 8.011 0.014 9.282", "N 7.977 -1.960 9.230", "Ga 9.585 -2.657 10.057", "N 9.585 -4.602 10.156", "Ga 6.440 -0.014 0.924", "N 6.433 -1.964 0.922", "Ga 7.908 -2.701 1.948", "N 7.946 -4.647 1.892", "Ga 7.992 0.005 3.713", "N 7.969 -1.956 3.740", "Ga 9.585 -2.593 4.635", "N 9.585 -4.553 4.645", "Ga 9.585 -0.002 6.499", "N 9.585 -1.957 6.482", "Ga 11.190 -2.591 7.395", "N 11.185 -4.545 7.409", "Ga 11.160 0.014 9.282", "N 11.194 -1.960 9.230", "Ga 12.762 -2.594 10.202", "N 12.785 -4.551 10.216", "Ga 9.585 0.432 0.886", "N 9.585 -2.509 1.100", "Ga 11.263 -2.701 1.948", "N 11.225 -4.647 1.892", "Ga 11.179 0.005 3.713", "N 11.202 -1.956 3.740", "Ga 12.783 -2.603 4.667", "N 12.778 -4.556 4.651", "Ga 12.767 0.000 6.494", "N 12.785 -1.953 6.492", "Ga 14.365 -2.598 7.424", "N 14.365 -4.554 7.423", "Ga 14.336 0.008 9.251", "N 14.332 -1.928 9.256", "Ga 15.960 -2.471 10.149", "N 15.960 -4.388 10.116", "O 9.585 -1.295 0.288"]}}, "guest_on_a_face_r2SCAN": {"face": "upper", "height_over_the_host's_outermost_atom_ang": 1.2, "neighbours_ang": "1 N at 1.524, 1 Ga at 1.836", "bader_charge_e": -0.74, "slab_gap_eV": 1.75, "ionisation_energy_of_the_highest_filled_level_which_may_be_a_surface_state_eV": {"upper_face": 6.13, "lower_face": 5.56}, "starts_on_the_coarser_mesh": [{"start": "one of the search's", "ended": "as the one given"}, {"start": "one of the search's", "energy_eV": 0.26, "face": "upper", "height_over_the_host's_outermost_atom_ang": 0.96, "neighbours_ang": "1 N at 1.472, 1 Ga at 2.051"}, {"start": "a shake of the best", "energy_eV": 0.0}], "structure": {"cell_ang": [[6.375, -5.192, 0.0], [6.375, 5.192, 0.0], [0.0, 0.0, 21.7]], "atoms_ang": ["Ga 0.000 -0.170 6.523", "N 0.000 -1.966 6.285", "Ga 1.594 -2.588 7.081", "N 1.594 -4.539 7.154", "Ga 1.593 -0.027 9.055", "N 1.594 -1.972 9.023", "Ga 3.187 -2.597 9.930", "N 3.187 -4.552 9.930", "Ga 3.187 -0.001 11.771", "N 3.187 -1.956 11.771", "Ga 4.785 -2.619 12.643", "N 4.783 -4.562 12.673", "Ga 4.837 0.008 14.589", "N 4.788 -1.942 14.550", "Ga 6.385 -2.753 15.197", "N 6.367 -4.551 15.431", "Ga 3.187 -0.170 6.523", "N 3.187 -1.967 6.285", "Ga 4.781 -2.588 7.081", "N 4.781 -4.539 7.154", "Ga 4.782 -0.027 9.055", "N 4.781 -1.972 9.023", "Ga 6.375 -2.597 9.930", "N 6.375 -4.552 9.930", "Ga 6.375 -0.001 11.771", "N 6.375 -1.956 11.771", "Ga 7.976 -2.613 12.663", "N 7.970 -4.565 12.682", "Ga 7.962 0.025 14.605", "N 7.956 -1.923 14.538", "Ga 9.562 -2.571 15.318", "N 9.562 -4.528 15.259", "Ga 6.375 -0.170 6.523", "N 6.375 -1.966 6.285", "Ga 7.969 -2.587 7.081", "N 7.969 -4.539 7.154", "Ga 7.969 -0.027 9.056", "N 7.969 -1.972 9.023", "Ga 9.562 -2.597 9.930", "N 9.562 -4.552 9.930", "Ga 9.562 -0.001 11.771", "N 9.562 -1.956 11.771", "Ga 11.148 -2.613 12.663", "N 11.155 -4.565 12.682", "Ga 11.163 0.025 14.605", "N 11.168 -1.923 14.538", "Ga 12.739 -2.753 15.197", "N 12.758 -4.551 15.431", "Ga 9.562 -0.170 6.524", "N 9.562 -1.966 6.285", "Ga 11.156 -2.587 7.081", "N 11.156 -4.539 7.154", "Ga 11.156 -0.027 9.056", "N 11.156 -1.972 9.023", "Ga 12.750 -2.597 9.930", "N 12.750 -4.552 9.930", "Ga 12.750 -0.001 11.771", "N 12.750 -1.956 11.771", "Ga 14.340 -2.619 12.643", "N 14.341 -4.562 12.673", "Ga 14.287 0.008 14.589", "N 14.336 -1.942 14.550", "Ga 15.937 -2.759 15.175", "N 15.937 -4.559 15.401", "O 3.187 1.333 16.628"]}}, "clean_slab_r2SCAN": {"slab_gap_eV": 1.92, "ionisation_energy_of_the_highest_filled_level_which_may_be_a_surface_state_eV": 5.81, "largest_move_from_the_crystal's_sites_ang": 0.32}, "rigid_opening_with_guests_r2SCAN": {"columns": ["opening_ang", "energy_J_per_m2", "traction_GPa", "gap_eV"], "rows": ["0 | 0.0 | 0.22 | 2.1", "0.25 | 0.468 | 30.7 | 1.72", "0.45 | 1.132 | 35.0 | 1.43", "0.65 | 1.812 | 32.4 | 1.2", "0.9 | 2.546 | 26.0 | 0.97", "1.4 | 3.51 | 13.6 | 0.68", "2.2 | 4.132 | 4.18 | 0.5", "apart | 4.407 | – | 0.55"]}, "rigid_opening_clean_r2SCAN": {"columns": ["opening_ang", "energy_J_per_m2", "traction_GPa", "gap_eV"], "rows": ["0 | 0.0 | 0.19 | 2.31", "0.25 | 0.491 | 32.5 | 2.12", "0.45 | 1.204 | 37.4 | 1.92", "0.65 | 1.931 | 35.0 | 1.71", "0.9 | 2.73 | 28.5 | 1.45", "1.4 | 3.792 | 15.0 | 1.02", "2.2 | 4.479 | 4.8 | 0.72", "apart | 4.778 | – | 0.74"]}, "run_times": ["r²SCAN relaxation of the crystal, in VASP (4 atoms): 266 s on 16 vCPUs (AMD EPYC).", "a search of cuts and their faces on the learned potential PET-MAD (16 atoms): 116 s on 16 vCPUs (AMD EPYC).", "r²SCAN relaxation of a slab, in VASP (16 atoms): 957 s on 16 vCPUs (AMD EPYC).", "r²SCAN relaxation of a slab, from a shake, in VASP (16 atoms): 682 s on 16 vCPUs (AMD EPYC).", "a search of faces in a wider cell on the learned potential PET-MAD (64 atoms): 796 s on 16 vCPUs (AMD EPYC).", "r²SCAN relaxation of a slab, in VASP, 4 runs (64 to 65 atoms): 1,325 to 2,653 s each on 32 vCPUs (AMD EPYC).", "r²SCAN relaxation of a slab, from a shake, in VASP, 2 runs (64 to 65 atoms): 5,684 to 6,308 s each on 32 vCPUs (AMD EPYC).", "a search of a guest's sites on the learned potential PET-MAD (64 atoms): 485 s on 16 vCPUs (Intel Xeon).", "r²SCAN single point of the closed cell, in VASP, 5 runs (64 to 65 atoms): 371 to 1,486 s each on 32 vCPUs (AMD EPYC, Intel Xeon).", "r²SCAN single point of a slab, in VASP, 6 runs (64 to 65 atoms): 1,349 to 5,041 s each on 32 vCPUs (AMD EPYC, Intel Xeon).", "r²SCAN single point of a partly opened cut, in VASP, 12 runs (64 to 65 atoms): 931 to 3,878 s each on 32 vCPUs (AMD EPYC, Intel Xeon).", "PBEsol relaxation of the crystal, in VASP (4 atoms): 34 s on 16 vCPUs (AMD EPYC).", "PBEsol single point of the closed cell, in VASP, 2 runs (64 to 65 atoms): 557 to 658 s each on 32 vCPUs (AMD EPYC).", "PBEsol single point of a slab, in VASP, 4 runs (64 to 65 atoms): 1,044 to 1,414 s each on 32 vCPUs (AMD EPYC).", "PBEsol single point of a partly opened cut, in VASP, 2 runs (64 to 65 atoms): 614 to 833 s each on 32 vCPUs (AMD EPYC).", "r²SCAN+rVV10 single point of the closed cell, in VASP, 2 runs (64 to 65 atoms): 1,183 to 2,291 s each on 32 vCPUs (AMD EPYC).", "r²SCAN+rVV10 single point of a slab, in VASP, 4 runs (64 to 65 atoms): 1,398 to 4,138 s each on 32 vCPUs (AMD EPYC, Intel Xeon).", "r²SCAN+rVV10 single point of a partly opened cut, in VASP, 2 runs (64 to 65 atoms): 1,674 to 11,192 s each on 32 vCPUs (AMD EPYC, Intel Xeon).", "HSE06 single point of the closed cell, in VASP, 2 runs (64 to 65 atoms): 3,722 to 4,677 s each on 32 vCPUs (AMD EPYC).", "HSE06 single point of a slab, in VASP, 2 runs (64 to 65 atoms): 8,366 to 10,898 s each on 32 vCPUs (AMD EPYC).", "a search of a guest's sites under the faces on the learned potential PET-MAD (64 atoms): 43 s on 16 vCPUs (AMD EPYC).", "a search of a guest's sites in the crystal on the learned potential PET-MAD (64 atoms): 136 s on 16 vCPUs (Intel Xeon).", "r²SCAN relaxation of the crystal with its guest, in VASP, 3 runs (65 atoms): 2,685 to 3,467 s each on 32 vCPUs (AMD EPYC, Intel Xeon).", "r²SCAN relaxation of the crystal with its guest, from a shake, in VASP (65 atoms): 5,478 s on 32 vCPUs (AMD EPYC)."]}